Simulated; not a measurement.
{"property": "local vibrational modes of a defect", "host": "β-Ga₂O₃", "formula": "Ga2O3", "defect": "Ca on a site of Ga paired with Si on a site of Ga", "symbol": "Ca_Ga–Si_Ga", "charge": "0", "space_group_of_the_host": "C2/m", "series": ["Local modes of Si on a site of Ga paired with another defect, in β-Ga₂O₃", "Local modes of Ca_Ga–Si_Ga in β-Ga₂O₃, by charge", "Local modes of Ca_Ga–Si_Ga(0) across hosts"], "method": "Every value is calculated by DFT, and not measured, in the plane-wave PAW program VASP 6.6.1, and is in the meta-GGA r²SCAN unless it's under another method's name. The cell has 80 sites, on the lattice of r²SCAN in our DFT code, with one mean-value k-point, a cutoff of 500 eV and the PAW files Ca_sv_GW, Ga_d_GW, O_GW_new and Si. Each run began with a rough one in PBEsol. The form and spin that it starts from were the lowest at this charge in HSE06, in a search of many sites, shapes and spins in our DFT code, on an earlier build, in which this charge is stable for some Fermi levels. That leaves out states whose carrier spreads into the host's bands. Such a search misses a lower form in about 4% of cases. r²SCAN relaxed that start, and moved the light atom (Si#1) by ±0.02 Å along three axes. The other force constants began as the perfect supercell's in r²SCAN, with guessed springs for new bonds. Those that a local mode needs were then calculated, by further moves along it, until at least 95% of it lay along calculated moves. That analysis is by our own code. To compare methods, the screened hybrid HSE06 and the GGAs PBEsol and RPBE were each set to relax the defect in that cell, and to move it there along the highest of those modes, up to three (only the highest of a degenerate set), allowing for a small change in their shape. All keep that one lattice. Each method's own would change its values. There is no dispersion term, spin–orbit coupling, temperature or zero-point expansion of the lattice.", "lab_check": "For modes of heavier atoms, r²SCAN passed a check against 45 measured lines in semiconductors, with none in an oxide. It found no mode for one. Its harmonic values of the rest were 2.0% off on average and 9% at worst, and its changes between defects in one host were 8% off, with the right sign in 269 of the 270 that were over 3%. HSE06 was about 2% off, and PBEsol and RPBE 3 to 4% too low. Over both H and heavier atoms, 45 isotope shifts were 4.6% off. Most of the measured lines were read in abstracts, reviews and tables, and no mode in a gap of the host's bands was among them.", "known_error": "In 95 defects in oxides, nitrides and other crystals with wide gaps, a cell of about twice this size changed local modes by 0.5% on average and 2.6% at most, but for one that relaxed otherwise. A 2×2×2 k-mesh changed those of about 120 defects by 0.2% on average and 3% at most. Harder PAW files at 950 eV changed 115 defects' modes by 0.5% on average and 7% at most. Moving every atom changed three defects' by at most 0.2%. A mode near a band's edge can count as local in one cell and not in another, and one can be missed if it's weakly localised, above all in a gap, or if it lies mostly on a displaced neighbour. Under 1,000 cm⁻¹ HSE06's values, which come from its forces, are now and then rough. ", "definitions": "A local mode here lies outside the perfect crystal's phonon bands (over 1% above their top, or in a gap and 2.5% clear of them), and has at least 30% of its kinetic energy on the light atoms and their neighbours. The defect's other atoms may have modes of their own, which are given apart, and only where they were calculated and lie over 2% above the bands. The point group is that of the atoms within about 3 Å of the defect, to 0.05 Å. Modes that it makes degenerate are given as one, at their mean, since the cell's shape and its k-points can split them, and can lower the point group too. Wavenumbers are harmonic unless they're called anharmonic, and are for each element's commonest isotope. Whether a mode shows in infrared absorption or Raman scattering isn't calculated. A light atom's force constants and own wavenumbers are with every other atom held, along its three principal axes, and aren't lines of a spectrum. Its quartiles are those of the wavenumbers among which its kinetic energy along that axis is shared once all atoms move. Inside the host's bands these are rough, since they rest mostly on the perfect crystal's force constants, and are no sharp lines. A small v is a vacancy.", "structure_in_r²SCAN": {"shape": "One Ca lies on a 6-fold site of Ga, with 6 O at 2.19 to 2.30 Å. One Si lies on a 4-fold site of Ga, with 4 O at 1.61 to 1.66 Å. Those two atoms are 3.38 Å apart.", "point_group": "C1", "atoms_Å": {"Si#1": "0.000 0.000 0.000", "O#2": "0.770 1.395 0.227", "O#3": "-0.405 -0.011 -1.597", "O#4": "0.969 -1.313 0.273", "O#5": "-1.177 -0.035 1.171", "Ca#6": "2.946 1.554 0.579"}, "largest_force_left_eV/Å": 0.009}, "electrons_in_r²SCAN": {"net_spin_μB": 0, "least_gap_within_one_spin_at_the_k_point_eV": 4.0, "energies_of_other_net_spins_above_it_unrelaxed_eV": {"2 μB": 3.99}}, "top_of_the_host's_phonon_bands_in_r²SCAN": "809 cm⁻¹, from the force constants of a perfect cell of 170 sites. Those lack the long-range field of the longest longitudinal optical waves, which may lie higher, or in a gap. Without that field a gap among the optical bands can also close, and a mode in it then isn't listed.", "local_modes": [{"r²SCAN_wavenumber_cm⁻¹": 983, "degeneracy": 1, "lies": "22% above the host's phonon bands", "motion": "It mainly stretches O#2–Si#1.", "shares_of_its_kinetic_energy": {"O#2": 0.63, "Si#1": 0.34}, "moves_for_a_longest_of_1": {"Si#1": "-0.20 -0.51 -0.06", "O#2": "0.39 0.92 0.11", "O#4": "-0.04 0.10 -0.01"}, "changes_of_bonds_with_those_moves": {"Si#1–O#2": 1.54, "Si#1–O#4": -0.39}, "isotopes_in_r²SCAN": [{"change": "³⁰Si in place of ²⁸Si at Si#1", "wavenumber_cm⁻¹": 973, "shift_cm⁻¹": -10.8}, {"change": "¹⁸O in place of ¹⁶O at O#2", "wavenumber_cm⁻¹": 950, "shift_cm⁻¹": -33.8}], "by_method_cm⁻¹": {"r²SCAN": 983, "HSE06": 989, "PBEsol": 958, "RPBE": 967}, "methods'_range_as_%_of_their_mean": 3.2}, {"r²SCAN_wavenumber_cm⁻¹": 898, "degeneracy": 1, "lies": "11% above the host's phonon bands", "shares_of_its_kinetic_energy": {"O#3": 0.4, "Si#1": 0.36, "O#5": 0.12}, "moves_for_a_longest_of_1": {"Si#1": "-0.05 -0.03 0.71", "O#3": "-0.21 -0.06 -0.97", "O#4": "-0.04 0.06 -0.03", "O#5": "0.41 0.03 -0.37"}, "changes_of_bonds_with_those_moves": {"Si#1–O#3": 1.68, "Si#1–O#4": -0.19, "Si#1–O#5": -1.09}, "isotopes_in_r²SCAN": [{"change": "³⁰Si in place of ²⁸Si at Si#1", "wavenumber_cm⁻¹": 887, "shift_cm⁻¹": -10.5}, {"change": "¹⁸O in place of ¹⁶O at O#3", "wavenumber_cm⁻¹": 882, "shift_cm⁻¹": -15.9}], "by_method_cm⁻¹": {"r²SCAN": 898, "HSE06": 906, "PBEsol": 873, "RPBE": 887}, "methods'_range_as_%_of_their_mean": 3.7}, {"r²SCAN_wavenumber_cm⁻¹": 853, "degeneracy": 1, "lies": "5% above the host's phonon bands, but so near them that the longest longitudinal optical waves, which the cell lacks, may reach it", "motion": "It mainly stretches O#4–Si#1.", "shares_of_its_kinetic_energy": {"O#4": 0.47, "Si#1": 0.32, "O#5": 0.05, "O#2": 0.03}, "moves_for_a_longest_of_1": {"Si#1": "-0.52 0.34 -0.04", "O#2": "0.11 0.21 0.03", "O#3": "0.05 -0.02 0.08", "O#4": "0.51 -0.85 0.14", "O#5": "0.27 0.01 -0.19"}, "changes_of_bonds_with_those_moves": {"Si#1–O#2": 0.2, "Si#1–O#3": -0.26, "Si#1–O#4": 1.58, "Si#1–O#5": -0.65}, "isotopes_in_r²SCAN": [{"change": "³⁰Si in place of ²⁸Si at Si#1", "wavenumber_cm⁻¹": 844, "shift_cm⁻¹": -8.6}, {"change": "¹⁸O in place of ¹⁶O at O#4", "wavenumber_cm⁻¹": 843, "shift_cm⁻¹": -10.1}], "by_method_cm⁻¹": {"r²SCAN": 853, "HSE06": 862, "PBEsol": 830, "RPBE": 840}, "methods'_range_as_%_of_their_mean": 3.8}, {"r²SCAN_wavenumber_cm⁻¹": 837, "degeneracy": 1, "lies": "3% above the host's phonon bands, but so near them that the longest longitudinal optical waves, which the cell lacks, may reach it", "motion": "It's mostly a motion of other atoms, with under a tenth of its kinetic energy on Si#1.", "shares_of_its_kinetic_energy": {"O#5": 0.4, "O#3": 0.22, "O#4": 0.15, "Si#1": 0.07, "O#2": 0.04}, "moves_for_a_longest_of_1": {"Si#1": "0.26 0.19 -0.03", "O#2": "0.10 0.31 0.02", "O#3": "-0.18 -0.07 -0.72", "O#4": "0.21 -0.56 0.05", "O#5": "-0.80 -0.08 0.59"}, "changes_of_bonds_with_those_moves": {"Si#1–O#3": 0.77, "Si#1–O#4": 0.58, "Si#1–O#5": 1.2}, "isotopes_in_r²SCAN": [{"change": "³⁰Si in place of ²⁸Si at Si#1", "wavenumber_cm⁻¹": 835, "shift_cm⁻¹": -2.4}]}], "light_atoms_in_r²SCAN": [{"atom": "Si#1", "neighbours_Å": {"O#2": 1.609, "O#3": 1.648, "O#4": 1.655, "O#5": 1.66}, "principal_axes": [{"axis": "0.21 0.98 0.07", "force_constant_eV/Å²": 49.4, "own_wavenumber_cm⁻¹": 693, "quartiles_cm⁻¹": [370, 540, 980]}, {"axis": "0.15 0.03 -0.99", "force_constant_eV/Å²": 42.4, "own_wavenumber_cm⁻¹": 642, "quartiles_cm⁻¹": [360, 510, 900]}, {"axis": "0.97 -0.22 0.14", "force_constant_eV/Å²": 36.2, "own_wavenumber_cm⁻¹": 593, "quartiles_cm⁻¹": [260, 460, 850]}]}], "bonds_by_method_Å": {"mean from Si#1 to O#2, O#3, O#4 and O#5": {"r²SCAN": 1.643, "HSE06": 1.64, "PBEsol": 1.653, "RPBE": 1.649}}, "host_crystal": {"primitive_cell_Å": ["0.0000 3.0398 0.0000", "-1.3888 0.0000 5.6410", "6.1283 -1.5199 0.0022"], "supercell_matrices": {"80 sites": [[-1, 1, -1], [2, 0, -1], [-3, -1, -1]]}}, "run_times": ["r²SCAN relaxation, force constants and local modes, in VASP, in the small cell (80 atoms): 3,538 s on 16 vCPUs (Intel Xeon).", "HSE06 relaxation and displacements, in VASP, in the small cell (80 atoms): 4,881 s on 32 vCPUs (Intel Xeon).", "PBEsol relaxation and displacements, in VASP, in the small cell (80 atoms): 560 s on 16 vCPUs (AMD EPYC).", "RPBE relaxation and displacements, in VASP, in the small cell (80 atoms): 818 s on 16 vCPUs (AMD EPYC).", "r²SCAN single point at another spin, in VASP, in the small cell (80 atoms): 316 s on 16 vCPUs (Intel Xeon)."]}